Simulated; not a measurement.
{"material": "P2/c ScTaO₄(110) on F-43m ScNiSb(110)", "family": "junctions of semiconductors and insulators", "design": {"substrate": "ScNiSb", "film": "ScTaO4", "fit": 1}, "method": "One abrupt interface between two stoichiometric slabs in vacuum, at 0 K, with the film strained to the substrate. Indices are on the axes of each space group's standard setting. Each crystal was relaxed beforehand in r²SCAN+rVV10 in VASP. The learned potential PET-MAD ranked its faces and endings, and with D3 chose the arrangement, and but for magnetic metals and some other magnets set the film's thinning and inner displacements and each slab's far face, which DFT holds as they are. r²SCAN+rVV10 in our DFT code (PAW, 480 eV, dipole correction) relaxed up to 6 Å on each side of the interface, and the same atoms of each slab alone, for up to three pairs of endings. The values are those of the pair with the highest work of separation less the cost of its two cuts, which is the potential's less what the bare slabs gain in DFT. Band edges are those of the unstrained bulk crystals in HSE06, plus any spin–orbit shift from r²SCAN in VASP, lined up by the atoms' potentials in each slab's middle, and followed to the interface along any field there.", "check_against_measurements": {"summary": "The valence offsets were compared with published measurements on 103 pairs, whatever face was measured, and the conduction offsets on 40, many of them derived from measured gaps. They were 0.91 and 0.93 eV off (root mean square). Half of the valence offsets were within 0.38 eV, but 19 missed by over 1 eV, and the worst by 3.9 eV. Sorted afterwards, those with a face that is said to be made neutral by a partly filled plane, or with a warning of a field, did no better than predicting no change, and those with a gap of over 6 eV were about 1.2 eV off. The work and the dipole are unchecked. About a fifth of the library was added after this comparison: most of its magnets, ordered alloys and semimetals, every crystal of over 24 atoms, and those with Pr, Nd or a noble gas.", "properties": {"valence offset": {"bar": "missed, with a mean error in a change of 0.92 eV, against a bar of 0.35 and 1.76 for predicting no change", "least_change_taken_as_resolved": "0.95 eV"}, "conduction offset": {"bar": "missed, with a mean error in a change of 0.70 eV, against a bar of 0.35 and 1.42 for predicting no change", "least_change_taken_as_resolved": "0.95 eV"}}}, "known_limit": "Our DFT code often warns that a k-mesh, which is shifted off Γ, lacks the crystal's symmetry. For 107 bulk crystals with that warning, the HSE06 gaps were within 0.1 eV of VASP's. Its effect on the slabs is untested.", "warnings": ["Nothing tests how far the two crystals would react in time, or whether this interface could be grown. Other faces, endings or oxygen contents can give very different values."], "caution": "Some of these results are doubtful; see the notes after them.", "substrate": {"formula": "ScNiSb", "space_group": "F-43m", "lattice_lengths_A": [6.066, 6.066, 6.066], "face": "(110)", "cells_in_the_ending": 1, "outer_planes_before_relaxing": "ScNiSb, ScNiSb at 2.1 Å", "on_the_relaxed_bare_face": "each element's outermost atom lies at a depth of 0.0 Å for Sb, 0.2 Å for Sc and 0.3 Å for Ni", "hse06_gap_eV": 0.36, "r2scan_rvv10_gap_without_spin_orbit_coupling_eV": 0.35, "spin_orbit_coupling_included": true, "bare_ionisation_energy_eV": 4.02, "bare_electron_affinity_eV": 3.66}, "film": {"formula": "ScTaO4", "space_group": "P2/c", "lattice_lengths_A": [4.803, 5.675, 5.108], "face": "(110)", "cells_in_the_ending": 1, "outer_planes_before_relaxing": "ScTaO₂, O₂ at 0.8 Å, O₂ at 2.0 Å, ScTaO₂ at 2.7 Å", "on_the_relaxed_bare_face": "each element's outermost atom lies at a depth of 0.0 Å for O, 0.6 Å for Sc and 0.7 Å for Ta", "note": "The lattice lengths are the unstrained crystal's, and the bare levels the strained film's.", "hse06_gap_eV": 5.79, "r2scan_rvv10_gap_without_spin_orbit_coupling_eV": 4.66, "spin_orbit_coupling_included": true, "bare_ionisation_energy_eV": 8.11, "bare_electron_affinity_eV": 2.32}, "fit": "2 cells of ScTaO₄(110) on 3 of ScNiSb(110), with [1-10] along [1-1-2], in 78.1 Å² and 219 atoms; the film is strained by +3.1% and −0.3% in the plane and −1.1% along its normal", "values": {"valence_offset_eV": -5.07, "conduction_offset_eV": 0.36, "work_of_separation_J_per_m2": 1.04, "shortest_distance_across_A": 2.05, "interface_dipole_eV": -0.98, "alignment": "straddling (type I), with the lower conduction edge in ScNiSb and the higher valence edge in ScNiSb"}, "standard_errors": {}, "definitions": {"valence_offset_eV": "The film's valence edge less the substrate's.", "conduction_offset_eV": "The film's conduction edge less the substrate's.", "work_of_separation_J_per_m2": "The energy to part the interface into two relaxed slabs, with the film still strained.", "shortest_distance_across_A": "The shortest distance between an atom of the substrate and one of the film.", "interface_dipole_eV": "How far joining raises the film's levels against the substrate's, from where a common vacuum level puts them."}, "search": ["the learned potential PET-MAD, with D3's dispersion, relaxed 32 placings, and has a work of separation of 1.12 J/m² for this one", "ScNiSb ends, before relaxing and in one cell of its face, in ScNiSb, ScNiSb at 2.1 Å", "ScTaO₄ ends, before relaxing and in one cell of its face, in ScTaO₂, O₂ at 0.8 Å, O₂ at 2.0 Å, ScTaO₂ at 2.7 Å"], "other_endings": [], "bonding": "shortest distance across 2.05 Å (O–Ni, the film's atom first); contacts within 1.17 times their covalent radii and 0.7 Å of both atoms' shortest: O–Ni 1.3 per nm² at 2.05 Å, O–Sc 6.4 per nm² at 2.06–2.50 Å, Sc–Ni 2.6 per nm² at 2.75–2.86 Å, Ta–Sb 1.3 per nm² at 2.82 Å, Sc–Sb 1.3 per nm² at 2.91 Å", "structure": {"cell_A": [[4.289, 6.066, 0.0], [-8.578, 6.066, 0.0], [0.0, 0.0, 56.0]], "symbols": "Sc Ni Sb Sc Ni Sb Sc Ni Sb Sc Ni Sb Sc Ni Sb Sc Ni Sb Sc Ni Sb Sc Ni Sb Sc Ni Sb Sc Ni Sb Sc Ni Sb Sc Ni Sb Sc Ni Sb Sc Ni Sb Sc Ni Sb Sc Ni Sb Sc Ni Sb Sc Ni Sb Sc Ni Sb Sc Ni Sb Sc Ni Sb Sc Ni Sb Sc Ni Sb Sc Ni Sb Sc Ni Sb Sc Ni Sb Sc Ni Sb Sc Ni Sb Sc Ni Sb Sc Ni Sb Sc Ni Sb Sc Ni Sb Sc Ni Sb O O Sc Ta O O O O Ta Sc O O O O Sc Ta O O O O Ta Sc O O O O Sc Ta O O O O Ta Sc O O O O Sc Ta O O O O Sc Ta O O O O Sc Ta O O O O Ta Sc O O O O Sc Ta O O O O Ta Sc O O O O Sc Ta O O O O Ta Sc O O O O Sc Ta O O O O Ta Sc O O O O Sc Ta O O O O Sc Ta O O O O Sc Ta O O O O Ta Sc O O", "substrate_atoms": 99, "positions_from_the_learned_potential_A": [[-4.29, 6.03, 7.58], [-2.14, 10.52, 7.68], [-4.29, 9.08, 7.38], [-2.14, 9.09, 9.63], [-4.29, 7.57, 9.68], [-6.43, 6.08, 9.66], [-4.29, 6.07, 11.8], [-2.15, 10.61, 11.8], [-4.29, 9.1, 11.79], [-2.14, 9.1, 13.92], [-4.29, 7.58, 13.92], [-2.14, 6.07, 13.92], [-4.29, 12.13, 16.07], [-6.43, 4.55, 16.07], [-4.29, 9.1, 16.07], [-2.14, 9.1, 18.21], [-4.29, 7.58, 18.21], [-2.14, 6.07, 18.21], [-4.29, 6.07, 20.36], [-2.14, 10.62, 20.36], [-4.29, 9.1, 20.36], [-2.14, 9.1, 22.5], [-4.29, 7.58, 22.5], [-2.14, 6.07, 22.5], [-4.28, 6.05, 24.61], [-6.44, 4.55, 24.61], [-4.29, 9.1, 24.6], [-2.16, 9.1, 26.73], [-4.28, 7.58, 26.7], [-2.15, 6.1, 26.73], [-4.32, 6.04, 28.95], [-2.14, 10.51, 28.67], [-4.23, 9.06, 28.91], [-4.29, 12.1, 7.58], [2.14, 4.45, 7.68], [0.0, 3.01, 7.38], [-6.43, 9.09, 9.63], [-0.0, 1.51, 9.68], [2.14, 6.08, 9.66], [-8.58, 6.07, 11.8], [2.14, 4.55, 11.8], [-0.0, 3.03, 11.79], [-6.43, 9.1, 13.92], [-0.0, 1.52, 13.92], [-6.43, 6.07, 13.92], [-0.0, 6.07, 16.07], [2.14, 4.55, 16.07], [0.0, 3.03, 16.07], [2.14, 3.03, 18.21], [0.0, 1.52, 18.21], [-6.43, 6.07, 18.21], [0.0, 0.0, 20.36], [2.14, 4.55, 20.36], [-0.0, 3.03, 20.36], [-6.43, 9.1, 22.5], [0.0, 1.52, 22.5], [-6.43, 6.07, 22.5], [4.27, 6.06, 24.66], [2.14, 4.56, 24.66], [0.0, 3.02, 24.63], [-6.36, 9.12, 26.76], [-0.02, 1.5, 26.75], [-6.42, 6.11, 26.75], [-8.54, 6.09, 28.93], [2.2, 4.56, 29.03], [-0.02, 3.25, 28.68], [0.0, 6.03, 7.58], [-2.14, 4.45, 7.68], [0.0, 9.08, 7.38], [-2.14, 3.03, 9.63], [-0.0, 7.57, 9.68], [-2.15, 6.08, 9.66], [0.0, 6.07, 11.8], [-2.15, 4.55, 11.8], [-4.29, 3.03, 11.79], [-2.14, 3.03, 13.92], [0.0, 7.58, 13.92], [2.14, 6.07, 13.92], [-4.29, 6.07, 16.07], [-2.14, 4.55, 16.07], [0.0, 9.1, 16.07], [-2.14, 3.03, 18.21], [-0.0, 7.58, 18.21], [2.14, 6.07, 18.21], [0.0, 6.07, 20.36], [-2.14, 4.55, 20.36], [-0.0, 9.1, 20.36], [-2.14, 3.03, 22.5], [-0.0, 7.58, 22.5], [2.14, 6.07, 22.5], [0.01, 6.05, 24.66], [-2.15, 4.54, 24.61], [-0.0, 9.08, 24.63], [-2.19, 3.03, 26.75], [-0.01, 7.53, 26.79], [2.11, 6.07, 26.9], [-0.12, 6.19, 29.38], [-2.19, 4.58, 28.73], [0.03, 9.06, 28.87], [-5.09, 6.85, 48.55], [-3.18, 10.39, 48.62], [-4.05, 8.59, 47.97], [-6.48, 5.76, 47.88], [-7.67, 7.06, 47.44], [-2.3, 7.99, 47.35], [-5.89, 4.97, 46.27], [-5.1, 8.94, 46.25], [-1.72, 7.61, 45.63], [-3.94, 4.59, 45.6], [-0.09, 8.54, 45.4], [-3.62, 6.62, 45.38], [-2.86, 8.9, 44.62], [-6.43, 7.01, 44.61], [-2.64, 10.96, 44.38], [-4.77, 7.9, 44.41], [-1.3, 6.59, 43.84], [-4.93, 4.64, 43.72], [-4.21, 7.39, 42.67], [-3.52, 11.48, 42.57], [-4.32, 4.13, 42.0], [-2.2, 7.14, 42.02], [-2.67, 5.05, 41.81], [-1.93, 9.2, 41.79], [-5.47, 5.39, 40.99], [-4.73, 9.54, 40.97], [-5.21, 7.45, 40.76], [-3.08, 10.46, 40.78], [-3.88, 3.11, 40.21], [-3.19, 7.21, 40.11], [-2.48, 9.96, 39.05], [-6.08, 7.99, 38.95], [-2.59, 6.7, 38.38], [-4.75, 3.65, 38.39], [-0.94, 7.62, 38.19], [-4.49, 5.71, 38.17], [-3.74, 7.96, 37.36], [-7.29, 6.05, 37.34], [-3.48, 10.02, 37.14], [-5.64, 6.97, 37.16], [-2.15, 5.68, 36.58], [-1.46, 9.78, 36.48], [-5.09, 6.44, 35.42], [-4.35, 10.57, 35.34], [-3.1, 6.33, 34.92], [-0.85, 9.31, 34.77], [-3.5, 4.15, 34.58], [-2.76, 8.38, 34.66], [-6.16, 4.46, 33.51], [-5.63, 8.67, 33.75], [-5.99, 6.58, 33.47], [-3.94, 9.47, 33.51], [-0.53, 8.32, 32.91], [-3.95, 6.54, 33.08], [-3.25, 9.0, 31.87], [-6.49, 7.22, 31.64], [-2.98, 5.54, 31.74], [-1.42, 9.58, 31.44], [-2.11, 6.18, 30.21], [-4.68, 5.29, 30.97], [-0.8, 3.82, 48.55], [1.1, 7.36, 48.62], [0.24, 5.56, 47.97], [-2.19, 2.72, 47.88], [-3.38, 4.03, 47.44], [1.99, 4.96, 47.35], [-1.6, 1.94, 46.27], [-0.81, 5.91, 46.25], [2.57, 4.58, 45.63], [0.35, 1.55, 45.6], [-4.38, 11.57, 45.4], [0.67, 3.58, 45.38], [1.43, 5.87, 44.62], [-2.14, 3.98, 44.61], [1.65, 7.92, 44.38], [-0.48, 4.86, 44.41], [-5.59, 9.62, 43.84], [-0.65, 1.61, 43.72], [0.08, 4.35, 42.67], [0.77, 8.45, 42.57], [-0.03, 1.1, 42.0], [2.09, 4.11, 42.02], [-6.96, 8.08, 41.81], [2.36, 6.17, 41.79], [-1.18, 2.36, 40.99], [-0.44, 6.51, 40.97], [-0.92, 4.42, 40.76], [1.21, 7.43, 40.78], [-8.17, 6.14, 40.21], [1.1, 4.17, 40.11], [1.8, 6.93, 39.05], [-1.79, 4.95, 38.95], [1.7, 3.67, 38.38], [-0.47, 0.62, 38.39], [-5.23, 10.65, 38.19], [-0.2, 2.67, 38.17], [0.55, 4.93, 37.36], [-3.0, 3.02, 37.34], [0.81, 6.99, 37.14], [-1.35, 3.94, 37.16], [-6.44, 8.72, 36.58], [2.83, 6.75, 36.48], [-0.76, 3.43, 35.4], [-0.06, 7.52, 35.23], [1.24, 3.2, 34.79], [3.44, 6.19, 34.77], [0.74, 1.1, 34.53], [1.42, 5.24, 34.33], [2.28, 7.34, 33.47], [-1.49, 5.65, 33.44], [-1.77, 3.32, 33.6], [0.23, 6.57, 33.4], [-4.64, 11.24, 33.0], [0.13, 3.13, 32.81], [0.57, 6.25, 31.56], [-2.61, 3.76, 31.87], [0.91, 2.49, 31.23], [2.61, 5.82, 31.59], [2.08, 3.99, 30.95], [-0.37, 0.94, 30.72]], "relaxed_positions_A": [[-4.29, 6.03, 7.58], [-2.14, 10.52, 7.68], [-4.29, 9.08, 7.38], [-2.14, 9.09, 9.63], [-4.29, 7.57, 9.68], [-6.43, 6.08, 9.66], [-4.29, 6.07, 11.8], [-2.15, 10.61, 11.8], [-4.29, 9.1, 11.79], [-2.14, 9.1, 13.92], [-4.29, 7.58, 13.92], [-2.14, 6.07, 13.92], [-4.29, 12.13, 16.07], [-6.43, 4.55, 16.07], [-4.29, 9.1, 16.07], [-2.14, 9.1, 18.21], [-4.29, 7.58, 18.21], [-2.14, 6.07, 18.21], [-4.29, 6.07, 20.36], [-2.14, 10.62, 20.36], [-4.29, 9.1, 20.36], [-2.14, 9.1, 22.5], [-4.29, 7.58, 22.5], [-2.14, 6.07, 22.5], [-4.28, 6.06, 24.63], [-6.43, 4.56, 24.63], [-4.28, 9.1, 24.61], [-2.14, 9.1, 26.76], [-4.27, 7.57, 26.71], [-2.12, 6.09, 26.74], [-4.22, 6.1, 28.9], [-2.09, 10.51, 28.74], [-4.25, 9.09, 28.9], [-4.29, 12.1, 7.58], [2.14, 4.45, 7.68], [0.0, 3.01, 7.38], [-6.43, 9.09, 9.63], [-0.0, 1.51, 9.68], [2.14, 6.08, 9.66], [-8.58, 6.07, 11.8], [2.14, 4.55, 11.8], [-0.0, 3.03, 11.79], [-6.43, 9.1, 13.92], [0.0, 1.52, 13.92], [-6.43, 6.07, 13.92], [0.0, 6.07, 16.07], [2.14, 4.55, 16.07], [0.0, 3.03, 16.07], [2.14, 3.03, 18.21], [0.0, 1.52, 18.21], [-6.43, 6.07, 18.21], [0.0, 0.0, 20.36], [2.14, 4.55, 20.36], [0.0, 3.03, 20.36], [-6.43, 9.1, 22.5], [0.0, 1.52, 22.5], [-6.43, 6.07, 22.5], [4.28, 6.06, 24.67], [2.15, 4.57, 24.67], [0.01, 3.03, 24.63], [-6.37, 9.11, 26.76], [-0.0, 1.5, 26.76], [-6.41, 6.1, 26.79], [-8.55, 6.1, 28.92], [2.18, 4.6, 29.03], [0.0, 3.23, 28.7], [0.0, 6.03, 7.58], [-2.14, 4.45, 7.68], [0.0, 9.08, 7.38], [-2.14, 3.03, 9.63], [-0.0, 7.57, 9.68], [-2.15, 6.08, 9.66], [0.0, 6.07, 11.8], [-2.15, 4.55, 11.8], [-4.29, 3.03, 11.79], [-2.14, 3.03, 13.92], [0.0, 7.58, 13.92], [2.14, 6.07, 13.92], [-4.29, 6.07, 16.07], [-2.14, 4.55, 16.07], [0.0, 9.1, 16.07], [-2.14, 3.03, 18.21], [0.0, 7.58, 18.21], [2.14, 6.07, 18.21], [0.0, 6.07, 20.36], [-2.14, 4.55, 20.36], [0.0, 9.1, 20.36], [-2.14, 3.03, 22.5], [0.0, 7.58, 22.5], [2.14, 6.07, 22.5], [0.02, 6.06, 24.65], [-2.14, 4.55, 24.62], [-0.0, 9.08, 24.63], [-2.16, 3.04, 26.74], [0.01, 7.54, 26.8], [2.11, 6.07, 26.89], [-0.13, 6.18, 29.3], [-2.16, 4.57, 28.75], [0.08, 9.07, 28.87], [-5.11, 6.86, 48.56], [-3.21, 10.4, 48.63], [-4.07, 8.6, 47.98], [-6.5, 5.77, 47.88], [-7.69, 7.07, 47.45], [-2.32, 8.0, 47.35], [-5.91, 4.98, 46.28], [-5.12, 8.95, 46.26], [-1.75, 7.62, 45.63], [-3.96, 4.6, 45.61], [-0.11, 8.55, 45.41], [-3.64, 6.63, 45.39], [-2.88, 8.91, 44.63], [-6.45, 7.02, 44.62], [-2.66, 10.97, 44.38], [-4.8, 7.91, 44.42], [-1.32, 6.6, 43.84], [-4.96, 4.65, 43.72], [-4.24, 7.4, 42.68], [-3.55, 11.49, 42.58], [-4.35, 4.14, 42.01], [-2.22, 7.15, 42.03], [-2.7, 5.06, 41.82], [-1.96, 9.21, 41.8], [-5.49, 5.4, 40.99], [-4.75, 9.55, 40.97], [-5.23, 7.46, 40.77], [-3.1, 10.47, 40.79], [-3.9, 3.12, 40.21], [-3.21, 7.22, 40.12], [-2.51, 9.97, 39.05], [-6.1, 8.0, 38.95], [-2.62, 6.71, 38.38], [-4.78, 3.66, 38.4], [-0.97, 7.63, 38.19], [-4.51, 5.72, 38.17], [-3.76, 7.97, 37.37], [-7.31, 6.06, 37.35], [-3.5, 10.03, 37.14], [-5.66, 6.98, 37.16], [-2.17, 5.7, 36.59], [-1.48, 9.79, 36.49], [-5.1, 6.46, 35.45], [-4.37, 10.58, 35.36], [-3.1, 6.31, 34.88], [-0.89, 9.29, 34.76], [-3.54, 4.14, 34.62], [-2.8, 8.36, 34.67], [-6.22, 4.46, 33.57], [-5.64, 8.66, 33.77], [-6.01, 6.56, 33.47], [-3.95, 9.48, 33.51], [-0.55, 8.31, 32.93], [-3.99, 6.49, 33.08], [-3.25, 8.98, 31.9], [-6.51, 7.18, 31.67], [-3.05, 5.52, 31.69], [-1.41, 9.5, 31.33], [-2.12, 6.25, 30.24], [-4.75, 5.27, 30.91], [-0.82, 3.83, 48.56], [1.08, 7.37, 48.63], [0.22, 5.57, 47.98], [-2.21, 2.73, 47.88], [-3.4, 4.04, 47.45], [1.97, 4.97, 47.35], [-1.63, 1.95, 46.28], [-0.83, 5.92, 46.26], [2.54, 4.59, 45.63], [0.33, 1.56, 45.61], [-4.4, 11.58, 45.41], [0.65, 3.59, 45.39], [1.41, 5.88, 44.63], [-2.16, 3.99, 44.62], [1.63, 7.93, 44.38], [-0.51, 4.87, 44.42], [-5.61, 9.63, 43.84], [-0.67, 1.62, 43.72], [0.05, 4.36, 42.68], [0.74, 8.46, 42.58], [-0.06, 1.11, 42.01], [2.07, 4.12, 42.03], [-6.99, 8.09, 41.82], [2.33, 6.18, 41.8], [-1.2, 2.37, 40.99], [-0.46, 6.52, 40.97], [-0.94, 4.43, 40.77], [1.18, 7.44, 40.79], [-8.19, 6.16, 40.21], [1.08, 4.18, 40.12], [1.78, 6.94, 39.05], [-1.82, 4.96, 38.95], [1.67, 3.68, 38.38], [-0.49, 0.63, 38.4], [-5.26, 10.66, 38.19], [-0.23, 2.68, 38.17], [0.53, 4.94, 37.37], [-3.02, 3.03, 37.35], [0.79, 7.0, 37.14], [-1.37, 3.95, 37.16], [-6.46, 8.73, 36.59], [2.81, 6.76, 36.49], [-0.79, 3.44, 35.43], [-0.1, 7.51, 35.28], [1.21, 3.19, 34.75], [3.4, 6.18, 34.75], [0.71, 1.08, 34.54], [1.39, 5.22, 34.38], [2.24, 7.35, 33.53], [-1.52, 5.64, 33.45], [-1.81, 3.33, 33.6], [0.2, 6.55, 33.41], [-4.71, 11.23, 33.0], [0.09, 3.14, 32.85], [0.55, 6.22, 31.6], [-2.67, 3.75, 31.88], [0.88, 2.45, 31.26], [2.57, 5.78, 31.49], [2.04, 3.94, 30.97], [-0.36, 0.93, 30.73]], "largest_force_eV_per_A": 0.068}, "notes_on_the_results": {"warnings": ["The crystals have begun to react or mix, and the values include that. These atoms have lost at least half of their shortest bonds to their own crystal, and are bonded to the other: 1 O of ScTaO₄ (from Sc to Sc)."]}, "run_times": ["structure search with the learned potential PET-MAD and D3 (219 atoms): 580 s on 16 vCPUs (AMD EPYC).", "r²SCAN+rVV10 potentials and edges of a bulk crystal in our DFT code, 2 runs (3 to 12 atoms): 5 s each on 16 vCPUs (AMD EPYC).", "HSE06 band edges of a bulk crystal in our DFT code, 2 runs (3 to 12 atoms): 11 to 17 s each on 16 vCPUs (AMD EPYC).", "r²SCAN+rVV10 relaxation of a slab in our DFT code, 3 runs (99 to 219 atoms): 78 to 757 s each on 16 vCPUs (AMD EPYC).", "r²SCAN+rVV10 single point of a slab in our DFT code, 3 runs (99 to 219 atoms): 58 to 383 s each on 16 vCPUs (AMD EPYC, Intel Xeon)."]}